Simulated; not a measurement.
{"formula": "AgSbP2S6", "space_group": "P-1", "property": "orbital make-up of the electronic states", "method": {"name": "r²SCAN+rVV10, with Löwdin's projections of the states", "program": "our DFT code", "known_error": "In our tests on 61 crystals, our DFT code and VASP agreed within 0.05 eV on a centre and 1 point on a share nine times in ten, but another choice of orbitals often changes a share by 10 to 60% of itself, and typically moves a centre by 0.1 eV, or by 0.3 for an early metal's d and 0.7 for a metal's p."}, "notes": ["Our DFT code projects the states on free atoms' orbitals, made orthogonal by Löwdin's method, and our own script averages over energy, so counts and shares are approximate.", "A shell's centre is the mean energy of the middle 80% of its filled states, over all its element's atoms, and its marks are the means around their 10% and 90% points. Its count includes its share of the bonds, so a formally empty shell has one too.", "The shares of the highest filled and the lowest empty state are means over any states that are degenerate with them. Those within 0.3 eV can differ, since a flatter band nearby can outweigh that state.", "The rest of the states lies in shells that aren't named, such as most elements' outer s, or in no orbital, as between the atoms. Most metals' empty p shells aren't projected on, so their neighbours' counts and shares take in part of that weight.", "These states are calculated without spin–orbit coupling, which would split Sb 5p.", "The remaining notes are on the crystal's structure and ground state.", "r²SCAN+rVV10 puts Cu's and Ag's filled d levels too high, so such a compound's gap is typically 0.6 to 1.1 eV too narrow, and can close."], "values": {"filled_shells": {"Ag 4d": {"electrons_per_atom": 9.9, "centre_eV": -2.95, "lower_mark_eV": -4.1, "upper_mark_eV": -1.2}, "Sb 5s": {"electrons_per_atom": 1.9, "centre_eV": -8.29, "lower_mark_eV": -12.3, "upper_mark_eV": -1.6}, "Sb 5p": {"electrons_per_atom": 2.3, "centre_eV": null, "lower_mark_eV": null, "upper_mark_eV": -1.9}, "P 3p": {"electrons_per_atom": 2.9, "centre_eV": null, "lower_mark_eV": null, "upper_mark_eV": -2.9}, "S 3p": {"electrons_per_atom": 4.5, "centre_eV": -2.99, "lower_mark_eV": -6.8, "upper_mark_eV": -0.8}}, "shares_within_0.3_eV_of_the_valence_band_top_percent": {"S 3p": 74, "Ag 4d": 19, "Sb 5s": 2, "Sb 5p": 1, "P 3p": 1, "the rest": 3}, "shares_within_0.3_eV_of_the_conduction_band_bottom_percent": {"Sb 5p": 47, "S 3p": 25, "P 3p": 11, "the rest": 16}, "shares_of_the_highest_filled_state_percent": {"S 3p": 76, "Ag 4d": 19, "Sb 5p": 1, "Sb 5s": 1, "the rest": 3}, "shares_of_the_lowest_empty_state_percent": {"Sb 5p": 49, "S 3p": 22, "P 3p": 12, "Ag 4d": 1, "the rest": 17}}, "structure": {"cell": {"a": 6.353, "b": 7.313, "c": 9.625, "alpha": 93.44, "beta": 90.62, "gamma": 95.38}, "sites": [["Ag", "2i", 0.0497, 0.4973, 0.3201], ["Sb", "2i", 0.4748, 0.1577, 0.2186], ["P", "2i", 0.0539, 0.894, 0.9242], ["P", "2i", 0.4506, 0.3808, 0.5639], ["S", "2i", 0.123, 0.0082, 0.7468], ["S", "2i", 0.1875, 0.3162, 0.0815], ["S", "2i", 0.2102, 0.2375, 0.4538], ["S", "2i", 0.3107, 0.8006, 0.019], ["S", "2i", 0.3073, 0.765, 0.403], ["S", "2i", 0.3363, 0.5091, 0.7459]], "relaxed_in": "r²SCAN+rVV10", "starting_structure": "a guess, made by putting other elements into another crystal's structure, and relaxing or resizing it with learned potentials"}, "ground_state": {"method": "r²SCAN+rVV10", "program": "our DFT code", "energy_above_hull_meV_per_atom": 0, "magnetic_order": "none"}, "notes_on_the_results": {"notes": ["Part of Sb 5p lies far down, among the s bands, which pull its lower mark down to −11.5 eV, and can pull its centre too, which comes out at −4.46 eV, so neither is given as a value.", "Part of P 3p lies far down, among the s bands, which pull its lower mark down to −13.7 eV, and can pull its centre too, which comes out at −7.56 eV, so neither is given as a value.", "Energies are from the valence-band top, and states are counted down to −12 eV, or −17 for Sb 5s, Sb 5p, P 3p and S 3p. A shell may have gaps between its marks, so its centre is a mean and needn't be a level. Weight in a distant band can pull a mark far out, and the centre too."]}, "run_times": {"this_property": ["Our DFT code, r²SCAN+rVV10 single point with density of states (20 atoms, 48 k-points, 432-point k-mesh for the density of states): 69 s on 16 vCPUs (AMD EPYC)."]}}